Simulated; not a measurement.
{"formula": "Pd6AuIn", "space_group": "C2/m", "property": "plasma frequency and Fermi velocity", "method": {"name": "r²SCAN", "program": "The DFT code and BoltzTraP2 26.3.1", "known_error": "In our tests on 28 metals, its plasma frequencies missed the measured ones by 13% in the median and were mostly too high, most of all in the magnets Fe and FeSn, at 1.7 and 2.6 times the measured."}, "notes": ["BoltzTraP2 interpolated the bands from 10918 irreducible k-points. The sums over the Fermi surface are at 300 K, without spin–orbit coupling. The plasma frequency is Drude's, unscreened. All electrons are taken to have one mean free path λ, which isn't calculated. Correlations that make electrons heavier are left out."], "caution": "The crystal's structure or ground state is in some doubt; see the notes after the results.", "values": {"plasma_frequency_eV": 4.91, "rms_fermi_velocity_1e5_m_per_s": 4.79, "resistivity_times_mean_free_path_1e-16_ohm_m2": 11.2, "lowest_plasma_frequency_eV": 4.5, "highest_plasma_frequency_eV": 5.2, "resistivity_times_mean_free_path_along_best_axis_1e-16_ohm_m2": 10.2, "resistivity_times_mean_free_path_along_worst_axis_1e-16_ohm_m2": 13.6}, "structure": {"cell": {"a": 8.911, "b": 3.983, "c": 7.926, "beta": 116.45}, "sites": [["Pd", "4i", 0.2488, 0, 0.8748], ["Pd", "4i", 0.2507, 0, 0.3738], ["Pd", "4i", 0.4984, 0, 0.7491], ["Au", "2a", 0, 0, 0], ["In", "2c", 0, 0, 0.5]], "relaxed_in": "r²SCAN", "starting_structure": "a guess, made by putting other elements into another crystal's structure, and relaxing or resizing it with learned potentials"}, "ground_state": {"method": "r²SCAN", "program": "dft", "energy_above_hull_meV_per_atom": 0, "magnetic_order": "none"}, "notes_on_the_results": {"notes": ["The plasma frequency is 5.20 eV along b, 5.01 along c and 4.50 normal to the bc plane, with a root mean square of 4.91. On their own k-mesh, these sums have 0.63 states per eV and atom at the Fermi level.", "The resistivity times λ is 10.2 × 10⁻¹⁶ Ω m² along b, 10.5 at 3° from c and 13.6 at 3° from the normal to the bc plane, with a harmonic mean of 11.2.", "The remaining notes are on the crystal's structure and ground state.", "Learned potentials relaxed some other structures of this formula and put them higher, and DFT didn't calculate them, so one may still be lower."]}, "run_times": {"this_property": ["r²SCAN single point with band energies, 22 runs (8 atoms, 400 k-points): from 14 s (bands at 163 k-points) to 23 s (bands at 1,092 k-points) on 16 vCPUs (AMD EPYC), summing to 7.0 min.", "BoltzTraP2, band interpolation and Boltzmann transport, 3 runs (8 atoms, 7 bands): from 12 s (163 irreducible k-points) to 19 s (1,363 irreducible k-points) on 4 vCPUs (AMD EPYC), summing to 43 s.", "BoltzTraP2, band interpolation and Boltzmann transport, 2 runs (8 atoms, 7 bands): 1.9 min (3,727 irreducible k-points) and 11 min (10,918 irreducible k-points) on 32 vCPUs (AMD EPYC).", "Together these used 8.7 vCPU-hours."]}}